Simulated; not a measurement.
{"formula": "Sr5Ga2As", "space_group": "I4/mcm", "property": "plasma frequency and Fermi velocity", "method": {"name": "r²SCAN", "program": "The DFT code and BoltzTraP2 26.3.1", "known_error": "In our tests on 28 metals, its plasma frequencies missed the measured ones by 13% in the median and were mostly too high, most of all in the magnets Fe and FeSn, at 1.7 and 2.6 times the measured."}, "notes": ["BoltzTraP2 interpolated the bands from 301 irreducible k-points. The sums over the Fermi surface are at 300 K, without spin–orbit coupling. The plasma frequency is Drude's, unscreened. All electrons are taken to have one mean free path λ, which isn't calculated. Correlations that make electrons heavier are left out.", "These are the figures of the magnetic order that is given, and can change much with that order."], "caution": "The crystal's structure or ground state is in some doubt; see the notes after the results.", "structure": {"cell": {"a": 8.319, "c": 15.328}, "sites": [["Sr", "4c", 0, 0, 0], ["Sr", "16l", 0.1763, 0.6763, 0.1449], ["Ga", "8h", 0.3925, 0.8925, 0], ["As", "4a", 0, 0, 0.25]], "relaxed_in": "r²SCAN", "starting_structure": "a guess, made by putting other elements into a known structure and scaling its cell"}, "values": {"plasma_frequency_eV": 1.83, "rms_fermi_velocity_1e5_m_per_s": 3.22, "resistivity_times_mean_free_path_1e-16_ohm_m2": 53.4, "lowest_plasma_frequency_eV": 1.39, "highest_plasma_frequency_eV": 2.02, "resistivity_times_mean_free_path_along_best_axis_1e-16_ohm_m2": 44.0, "resistivity_times_mean_free_path_along_worst_axis_1e-16_ohm_m2": 92.9, "spin_polarisation_of_current_percent": 7}, "ground_state": {"method": "r²SCAN", "program": "dft", "energy_above_hull_meV_per_atom": 53, "magnetic_order": "ferromagnetic", "kind_of_order_is_decided_in_this_method": false}, "notes_on_the_results": {"notes": ["The plasma frequency is 2.02 eV in the ab plane and 1.39 along c, with a root mean square of 1.83.", "The resistivity times λ is 44.0 × 10⁻¹⁶ Ω m² in the ab plane and 92.9 along c, with a harmonic mean of 53.4.", "The mean plasma frequency is 1.34 eV for the majority spin and 1.25 eV for the minority spin, which add in squares. In these sums the two spins have 0.29 and 0.13 states per eV and atom, with root-mean-square velocities of 2.83 and 3.96 × 10⁵ m/s. With one relaxation time, the current's spin polarisation is 7%, in favour of the majority spin.", "The remaining notes are on the crystal's structure and ground state.", "The magnetic order is undecided, since the lowest states are too close to rank with confidence. DFT often gives a metal weak moments that the real one lacks, so this one's may not be real."]}, "run_times": {"this_property": ["r²SCAN single point with band energies, 7 runs (16 atoms, 200 k-points, spin-polarised): from 27 s (bands at 20 k-points) to 3.7 min (bands at 320 k-points) on 16 vCPUs, summing to 12 min.", "BoltzTraP2, band interpolation and Boltzmann transport, 4 runs (16 atoms, 13 bands): from 3 s (105 irreducible k-points) to 5 s (301 irreducible k-points) on 4 vCPUs (AMD EPYC), summing to 16 s.", "Together these used 3.3 vCPU-hours."]}}